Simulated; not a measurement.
{"material": "P4₂/mnm MnF₂(100) on P4₂/mcm AgTaF₆(001)", "family": "junctions of semiconductors and insulators", "design": {"substrate": "AgTaF6", "film": "MnF2", "fit": 1}, "method": "One abrupt interface between two stoichiometric slabs in vacuum, at 0 K, with the film strained to the substrate. Indices are on the axes of each space group's standard setting. Each crystal was relaxed beforehand in r²SCAN+rVV10 in VASP. The learned potential PET-MAD ranked its faces and endings, and with D3 chose the arrangement, and but for magnetic metals and some other magnets set the film's thinning and inner displacements and each slab's far face, which DFT holds as they are. r²SCAN+rVV10 in our DFT code (PAW, 480 eV, dipole correction) relaxed up to 6 Å on each side of the interface, and the same atoms of each slab alone, for up to three pairs of endings. The values are those of the pair with the highest work of separation less the cost of its two cuts, which is the potential's less what the bare slabs gain in DFT. Band edges are those of the unstrained bulk crystals in HSE06, plus any spin–orbit shift from r²SCAN in VASP, lined up by the atoms' potentials in each slab's middle, and followed to the interface along any field there.", "check_against_measurements": {"summary": "The valence offsets were compared with published measurements on 103 pairs, whatever face was measured, and the conduction offsets on 40, many of them derived from measured gaps. They were 0.91 and 0.93 eV off (root mean square). Half of the valence offsets were within 0.38 eV, but 19 missed by over 1 eV, and the worst by 3.9 eV. Sorted afterwards, those with a face that is said to be made neutral by a partly filled plane, or with a warning of a field, did no better than predicting no change, and those with a gap of over 6 eV were about 1.2 eV off. The work and the dipole are unchecked. About a fifth of the library was added after this comparison: most of its magnets, ordered alloys and semimetals, every crystal of over 24 atoms, and those with Pr, Nd or a noble gas.", "properties": {"valence offset": {"bar": "missed, with a mean error in a change of 0.92 eV, against a bar of 0.35 and 1.76 for predicting no change", "least_change_taken_as_resolved": "0.95 eV"}, "conduction offset": {"bar": "missed, with a mean error in a change of 0.70 eV, against a bar of 0.35 and 1.42 for predicting no change", "least_change_taken_as_resolved": "0.95 eV"}}}, "warnings": ["HSE06 can miss a magnet's gap by over 1 eV. It makes those of iron(III)'s and chromium(III)'s oxides too wide, and those of manganese(II)'s compounds too narrow.", "Nothing tests how far the two crystals would react in time, or whether this interface could be grown. Other faces, endings or oxygen contents can give very different values."], "caution": "Some of these results are doubtful; see the notes after them.", "substrate": {"formula": "AgTaF6", "space_group": "P4_2/mcm", "lattice_lengths_A": [4.951, 4.951, 9.277], "face": "(001)", "cells_in_the_ending": 2, "outer_planes_before_relaxing": "Ag, F₄ at 1.0 Å, Ta₂F₄ at 2.3 Å", "on_the_relaxed_bare_face": "each element's outermost atom lies at a depth of 0.0 Å for F, 0.3 Å for Ag and 1.5 Å for Ta", "hse06_gap_eV": 5.2, "r2scan_rvv10_gap_without_spin_orbit_coupling_eV": 3.81, "spin_orbit_coupling_included": true, "bare_ionisation_energy_eV": 8.25, "bare_electron_affinity_eV": 3.05}, "film": {"formula": "MnF2", "space_group": "P4_2/mnm", "lattice_lengths_A": [4.835, 4.835, 3.29], "face": "(100)", "cells_in_the_ending": 1, "outer_planes_before_relaxing": "F, Mn at 0.9 Å, F at 1.9 Å, F at 2.4 Å", "on_the_relaxed_bare_face": "each element's outermost atom lies at a depth of 0.0 Å for F and 0.9 Å for Mn", "space_group_note": "The group is that without the spins. The cell was relaxed in a magnetic order of lower symmetry.", "note": "The lattice lengths are the unstrained crystal's, and the bare levels the strained film's.", "hse06_gap_eV": 4.82, "r2scan_rvv10_gap_without_spin_orbit_coupling_eV": 2.88, "spin_orbit_coupling_included": false, "bare_ionisation_energy_eV": 7.54, "bare_electron_affinity_eV": 2.73}, "fit": "3 cells of MnF₂(100) on 2 of AgTaF₆(001), with [010] along [100], in 49.0 Å² and 136 atoms; the film is strained by +2.4% and +0.3% in the plane and −1.5% along its normal", "values": {"valence_offset_eV": 1.41, "conduction_offset_eV": 1.03, "work_of_separation_J_per_m2": 0.44, "shortest_distance_across_A": 2.29, "interface_dipole_eV": 0.7, "alignment": "staggered (type II), with the lower conduction edge in AgTaF₆ and the higher valence edge in MnF₂"}, "standard_errors": {}, "definitions": {"valence_offset_eV": "The film's valence edge less the substrate's.", "conduction_offset_eV": "The film's conduction edge less the substrate's.", "work_of_separation_J_per_m2": "The energy to part the interface into two relaxed slabs, with the film still strained.", "shortest_distance_across_A": "The shortest distance between an atom of the substrate and one of the film.", "interface_dipole_eV": "How far joining raises the film's levels against the substrate's, from where a common vacuum level puts them."}, "search": ["the learned potential PET-MAD, with D3's dispersion, relaxed 32 placings, and has a work of separation of 0.50 J/m² for this one", "AgTaF₆(001) is made neutral by a partly filled outer plane, and ends, before relaxing and in 2 cells of its face, in Ag, F₄ at 1.0 Å, Ta₂F₄ at 2.3 Å", "MnF₂ ends, before relaxing and in one cell of its face, in F, Mn at 0.9 Å, F at 1.9 Å, F at 2.4 Å", "the potential has no spin, and was given Zn in place of Mn", "in the search, magnetic MnF₂ kept its bulk's structure throughout"], "other_endings": [], "bonding": "shortest distance across 2.29 Å (F–Ag, the film's atom first); contacts within 1.17 times their covalent radii and 0.7 Å of both atoms' shortest: F–Ag 2.0 per nm² at 2.29 Å", "magnetism": ["bulk MnF₂ is antiferromagnetic, with 4.6 µB on Mn, which came lowest from 7 collinear starts in VASP's r²SCAN before it was relaxed, by 15 meV for each magnetic atom; longer and non-collinear orders weren't tried, and the real crystal's may differ", "in our DFT code's spheres, which differ from VASP's, its magnetic atoms nearest the interface have 4.1 µB on Mn, against 4.1 µB on Mn at the bare face; inside the slab they have 4.2 µB on Mn", "MnF₂'s cells are counted as magnetic ones, and its slab's moments needn't cancel", "with spins started as in the bulk, the joined cell has 0.0 µB, and its parts 0.0"], "moments_of_the_structures_atoms_bohr_magnetons": [-0.0, -0.0, 0.0, -0.0, -0.0, 0.0, -0.0, -0.0, 0.0, 0.0, -0.0, -0.0, -0.0, -0.0, -0.0, -0.0, -0.0, -0.0, -0.0, -0.0, -0.0, 0.0, -0.0, -0.0, 0.0, -0.0, -0.0, -0.0, -0.0, -0.0, -0.0, -0.0, -0.0, 0.0, -0.0, 0.0, 0.0, 0.0, 0.0, 0.0, 0.0, 0.0, 0.0, 0.0, 0.0, 0.0, 0.0, 0.0, 0.0, 0.0, 0.0, 0.0, 0.0, 0.0, 0.0, 0.0, 0.0, 0.0, 0.0, 0.0, 0.01, 0.01, 0.0, 0.01, -0.07, -4.19, -0.02, 0.02, 4.21, 0.03, -0.03, -4.21, -0.03, 0.03, 4.21, 0.03, -0.03, -4.21, -0.03, 0.03, 4.21, 0.03, -0.03, -4.19, -0.03, 0.02, 4.12, 0.07, -0.07, -4.19, -0.02, 0.02, 4.21, 0.03, -0.03, -4.21, -0.03, 0.03, 4.21, 0.03, -0.03, -4.21, -0.03, 0.03, 4.21, 0.03, -0.03, -4.21, -0.01, 0.02, 4.14, 0.07, -0.07, -4.19, -0.02, 0.02, 4.21, 0.03, -0.03, -4.21, -0.03, 0.03, 4.21, 0.03, -0.03, -4.21, -0.03, 0.03, 4.2, 0.03, -0.03, -4.21, -0.03, 0.02, 4.12, 0.09], "structure": {"cell_A": [[4.951, 0.0, 0.0], [0.0, 9.902, 0.0], [0.0, 0.0, 50.4]], "symbols": "Ag F F F F Ta F F Ta F F F F F F Ag Ag F F F F Ta F F Ta F F F F F F Ag Ag F F F F Ta F F Ta F F F F F F Ag Ag F F F F Ta F F Ta F F F F F F Ag F Mn F F Mn F F Mn F F Mn F F Mn F F Mn F F Mn F F Mn F F Mn F F Mn F F Mn F F Mn F F Mn F F Mn F F Mn F F Mn F F Mn F F Mn F F Mn F F Mn F F Mn F F Mn F F Mn F F Mn F", "substrate_atoms": 64, "positions_from_the_learned_potential_A": [[4.94, 9.87, 6.98], [3.44, 8.21, 6.95], [1.56, 6.42, 7.04], [3.38, 3.41, 7.05], [1.52, 1.6, 6.97], [2.57, 7.23, 8.38], [1.3, 8.68, 8.54], [3.93, 5.93, 8.46], [2.38, 2.61, 8.4], [1.01, 3.9, 8.48], [3.67, 1.17, 8.57], [1.63, 6.36, 9.77], [3.62, 8.28, 9.61], [1.35, 1.55, 9.64], [3.32, 3.49, 9.78], [4.92, 9.88, 10.79], [4.94, 4.94, 10.76], [1.52, 8.39, 11.75], [3.44, 6.47, 11.75], [1.52, 3.44, 11.75], [3.44, 1.52, 11.75], [2.48, 7.43, 13.09], [3.83, 8.78, 13.09], [1.12, 6.07, 13.09], [2.48, 2.48, 13.09], [3.83, 3.83, 13.09], [1.12, 1.12, 13.09], [3.44, 6.47, 14.43], [1.52, 8.39, 14.43], [3.44, 1.52, 14.43], [1.52, 3.44, 14.43], [0.0, 0.0, 15.41], [0.0, 4.95, 15.41], [3.44, 8.39, 16.39], [1.52, 6.47, 16.39], [3.44, 3.44, 16.39], [1.52, 1.52, 16.39], [2.48, 7.43, 17.73], [1.12, 8.78, 17.73], [3.83, 6.07, 17.73], [2.48, 2.48, 17.73], [1.12, 3.83, 17.73], [3.83, 1.12, 17.73], [1.53, 6.46, 19.07], [3.46, 8.33, 19.1], [1.55, 1.45, 19.04], [3.49, 3.35, 19.09], [4.52, 0.44, 20.11], [4.59, 5.31, 20.06], [1.48, 9.16, 20.98], [2.94, 6.66, 21.38], [1.27, 3.6, 20.64], [2.9, 1.45, 21.51], [2.06, 8.05, 22.4], [3.73, 8.89, 22.33], [0.52, 7.05, 21.86], [1.93, 2.89, 22.28], [3.62, 3.79, 21.98], [0.44, 1.76, 22.24], [2.12, 6.86, 23.93], [1.52, 9.28, 23.74], [2.12, 2.49, 24.15], [1.37, 4.59, 22.93], [4.16, 5.71, 23.35], [2.2, 2.52, 43.45], [3.17, 4.17, 42.52], [4.15, 2.52, 41.59], [1.67, 4.17, 41.07], [0.7, 2.52, 40.14], [4.68, 4.17, 39.21], [2.2, 2.52, 38.69], [3.17, 4.17, 37.76], [4.15, 2.52, 36.82], [1.67, 4.17, 36.31], [0.7, 2.52, 35.38], [4.68, 4.17, 34.44], [2.2, 2.52, 33.93], [3.17, 4.17, 32.99], [4.15, 2.52, 32.06], [1.67, 4.17, 31.55], [0.7, 2.52, 30.61], [4.68, 4.17, 29.68], [2.2, 2.52, 29.17], [3.17, 4.17, 28.23], [4.15, 2.52, 27.3], [1.67, 4.17, 26.78], [0.7, 2.52, 25.85], [4.68, 4.17, 24.92], [2.2, 5.82, 43.45], [3.17, 7.47, 42.52], [4.15, 5.82, 41.59], [1.67, 7.47, 41.07], [0.7, 5.82, 40.14], [4.68, 7.47, 39.21], [2.2, 5.82, 38.69], [3.17, 7.47, 37.76], [4.15, 5.82, 36.82], [1.67, 7.47, 36.31], [0.7, 5.82, 35.38], [4.68, 7.47, 34.44], [2.2, 5.82, 33.93], [3.17, 7.47, 32.99], [4.15, 5.82, 32.06], [1.67, 7.47, 31.55], [0.7, 5.82, 30.61], [4.68, 7.47, 29.68], [2.2, 5.82, 29.17], [3.17, 7.47, 28.23], [4.15, 5.82, 27.3], [1.67, 7.47, 26.78], [0.7, 5.82, 25.85], [4.68, 7.47, 24.92], [2.2, 9.12, 43.45], [3.17, 0.87, 42.52], [4.15, 9.12, 41.59], [1.67, 0.87, 41.07], [0.7, 9.12, 40.14], [4.68, 0.87, 39.21], [2.2, 9.12, 38.69], [3.17, 0.87, 37.76], [4.15, 9.12, 36.82], [1.67, 0.87, 36.31], [0.7, 9.12, 35.38], [4.68, 0.87, 34.44], [2.2, 9.12, 33.93], [3.17, 0.87, 32.99], [4.15, 9.12, 32.06], [1.67, 0.87, 31.55], [0.7, 9.12, 30.61], [4.68, 0.87, 29.68], [2.2, 9.12, 29.17], [3.17, 0.87, 28.23], [4.15, 9.12, 27.3], [1.67, 0.87, 26.78], [0.7, 9.12, 25.85], [4.68, 0.87, 24.92]], "relaxed_positions_A": [[4.94, 9.87, 6.98], [3.44, 8.21, 6.95], [1.56, 6.42, 7.04], [3.38, 3.41, 7.05], [1.52, 1.6, 6.97], [2.57, 7.23, 8.38], [1.3, 8.68, 8.54], [3.93, 5.93, 8.46], [2.38, 2.61, 8.4], [1.01, 3.9, 8.48], [3.67, 1.17, 8.57], [1.63, 6.36, 9.77], [3.62, 8.28, 9.61], [1.35, 1.55, 9.64], [3.32, 3.49, 9.78], [4.92, 9.88, 10.79], [4.94, 4.94, 10.76], [1.52, 8.39, 11.75], [3.44, 6.47, 11.75], [1.52, 3.44, 11.75], [3.44, 1.52, 11.75], [2.48, 7.43, 13.09], [3.83, 8.78, 13.09], [1.12, 6.07, 13.09], [2.48, 2.48, 13.09], [3.83, 3.83, 13.09], [1.12, 1.12, 13.09], [3.44, 6.47, 14.43], [1.52, 8.39, 14.43], [3.44, 1.52, 14.43], [1.52, 3.44, 14.43], [0.0, 0.0, 15.41], [0.0, 4.95, 15.41], [3.44, 8.39, 16.39], [1.52, 6.47, 16.39], [3.44, 3.44, 16.39], [1.52, 1.52, 16.39], [2.48, 7.43, 17.73], [1.12, 8.78, 17.73], [3.83, 6.07, 17.73], [2.48, 2.48, 17.73], [1.12, 3.83, 17.73], [3.83, 1.12, 17.73], [1.53, 6.46, 19.08], [3.48, 8.32, 19.09], [1.54, 1.46, 19.04], [3.48, 3.35, 19.09], [4.52, 0.43, 20.07], [4.58, 5.33, 20.05], [1.48, 9.1, 20.86], [2.96, 6.64, 21.37], [1.26, 3.62, 20.61], [2.88, 1.44, 21.45], [2.05, 8.04, 22.33], [3.72, 8.9, 22.31], [0.5, 7.0, 21.89], [1.94, 2.88, 22.23], [3.63, 3.79, 21.95], [0.43, 1.76, 22.24], [2.21, 6.94, 23.9], [1.41, 9.3, 23.6], [2.2, 2.43, 24.07], [1.37, 4.55, 22.97], [4.15, 5.62, 23.43], [2.19, 2.53, 43.45], [3.16, 4.18, 42.52], [4.13, 2.53, 41.58], [1.65, 4.18, 41.07], [0.68, 2.53, 40.14], [4.66, 4.18, 39.2], [2.19, 2.53, 38.69], [3.16, 4.18, 37.76], [4.13, 2.53, 36.82], [1.65, 4.18, 36.31], [0.68, 2.53, 35.37], [4.66, 4.18, 34.44], [2.19, 2.53, 33.93], [3.16, 4.18, 32.99], [4.13, 2.53, 32.06], [1.65, 4.18, 31.54], [0.68, 2.53, 30.61], [4.66, 4.18, 29.7], [2.17, 2.52, 29.15], [3.17, 4.16, 28.26], [4.2, 2.53, 27.4], [1.79, 4.18, 26.71], [0.67, 2.48, 25.86], [4.73, 4.19, 25.13], [2.19, 5.83, 43.45], [3.16, 7.48, 42.52], [4.13, 5.83, 41.58], [1.65, 7.48, 41.07], [0.68, 5.83, 40.14], [4.66, 7.48, 39.2], [2.19, 5.83, 38.69], [3.16, 7.48, 37.76], [4.13, 5.83, 36.82], [1.65, 7.48, 36.31], [0.68, 5.83, 35.37], [4.66, 7.48, 34.44], [2.19, 5.83, 33.93], [3.16, 7.48, 32.99], [4.13, 5.83, 32.06], [1.65, 7.48, 31.54], [0.68, 5.83, 30.61], [4.66, 7.47, 29.7], [2.15, 5.82, 29.13], [3.15, 7.5, 28.26], [4.17, 5.84, 27.39], [1.72, 7.53, 26.74], [0.74, 5.85, 26.02], [4.74, 7.39, 25.0], [2.19, 9.13, 43.45], [3.16, 0.88, 42.52], [4.13, 9.13, 41.58], [1.65, 0.88, 41.07], [0.68, 9.13, 40.14], [4.66, 0.88, 39.2], [2.19, 9.13, 38.69], [3.16, 0.88, 37.76], [4.13, 9.13, 36.82], [1.65, 0.88, 36.31], [0.68, 9.13, 35.37], [4.66, 0.88, 34.44], [2.19, 9.13, 33.93], [3.16, 0.88, 32.99], [4.13, 9.13, 32.06], [1.65, 0.88, 31.54], [0.68, 9.13, 30.61], [4.66, 0.87, 29.69], [2.19, 9.14, 29.18], [3.17, 0.87, 28.21], [4.17, 9.11, 27.35], [1.73, 0.83, 26.71], [0.57, 9.15, 25.76], [4.65, 0.92, 25.06]], "largest_force_eV_per_A": 0.063}, "notes_on_the_results": {"warnings": ["AgTaF₆'s bare levels, and so the dipole, are those of its partly filled plane, and may be far from a real surface's. So may the line-up, where the crystals hardly bond.", "The joined cell has rearranged, moving an atom of Ag in AgTaF₆ by 1.6 Å, and another search could end elsewhere.", "Alone, the slab of AgTaF₆ has rearranged, moving an atom of F by 1.2 Å. Its bare levels are that slab's, and the work is measured against it."]}, "run_times": ["structure search with the learned potential PET-MAD and D3 (136 atoms): 325 s on 16 vCPUs (Intel Xeon).", "r²SCAN+rVV10 potentials and edges of a bulk crystal in our DFT code, 2 runs (6 to 16 atoms): 6 to 7 s each on 16 vCPUs (AMD EPYC).", "HSE06 band edges of a bulk crystal in our DFT code, 2 runs (6 to 16 atoms): 9 to 20 s each on 16 vCPUs (AMD EPYC, Intel Xeon).", "r²SCAN+rVV10 relaxation of a slab in our DFT code, 3 runs (64 to 136 atoms): 51 to 1,476 s each on 16 vCPUs (Intel Xeon).", "r²SCAN+rVV10 single point of a slab in our DFT code, 3 runs (64 to 136 atoms): 34 to 331 s each on 16 vCPUs (Intel Xeon)."]}